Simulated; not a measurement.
{"material": "Immm Rb₂PtS₂(011) on P6₃mc CdS(10-10)", "family": "junctions of semiconductors and insulators", "design": {"substrate": "CdS", "film": "Rb2PtS2", "fit": 1}, "method": "One abrupt interface between two stoichiometric slabs in vacuum, at 0 K, with the film strained to the substrate. Indices are on the axes of each space group's standard setting. Each crystal was relaxed beforehand in r²SCAN+rVV10 in VASP. The learned potential PET-MAD ranked its faces and endings, and with D3 chose the arrangement, and but for magnetic metals and some other magnets set the film's thinning and inner displacements and each slab's far face, which DFT holds as they are. r²SCAN+rVV10 in our DFT code (PAW, 480 eV, dipole correction) relaxed up to 6 Å on each side of the interface, and the same atoms of each slab alone, for up to three pairs of endings. The values are those of the pair with the highest work of separation less the cost of its two cuts, which is the potential's less what the bare slabs gain in DFT. Band edges are those of the unstrained bulk crystals in HSE06, plus any spin–orbit shift from r²SCAN in VASP, lined up by the atoms' potentials in each slab's middle, and followed to the interface along any field there.", "check_against_measurements": {"summary": "The valence offsets were compared with published measurements on 103 pairs, whatever face was measured, and the conduction offsets on 40, many of them derived from measured gaps. They were 0.91 and 0.93 eV off (root mean square). Half of the valence offsets were within 0.38 eV, but 19 missed by over 1 eV, and the worst by 3.9 eV. Sorted afterwards, those with a face that is said to be made neutral by a partly filled plane, or with a warning of a field, did no better than predicting no change, and those with a gap of over 6 eV were about 1.2 eV off. The work and the dipole are unchecked. About a fifth of the library was added after this comparison: most of its magnets, ordered alloys and semimetals, every crystal of over 24 atoms, and those with Pr, Nd or a noble gas.", "properties": {"valence offset": {"bar": "missed, with a mean error in a change of 0.92 eV, against a bar of 0.35 and 1.76 for predicting no change", "least_change_taken_as_resolved": "0.95 eV"}, "conduction offset": {"bar": "missed, with a mean error in a change of 0.70 eV, against a bar of 0.35 and 1.42 for predicting no change", "least_change_taken_as_resolved": "0.95 eV"}}}, "known_limit": "Our DFT code often warns that a k-mesh, which is shifted off Γ, lacks the crystal's symmetry. For 107 bulk crystals with that warning, the HSE06 gaps were within 0.1 eV of VASP's. Its effect on the slabs is untested.", "warnings": ["Nothing tests how far the two crystals would react in time, or whether this interface could be grown. Other faces, endings or oxygen contents can give very different values."], "caution": "Some of these results are doubtful; see the notes after them.", "substrate": {"formula": "CdS", "space_group": "P6_3mc", "lattice_lengths_A": [4.149, 4.149, 6.761], "face": "(10-10)", "cells_in_the_ending": 1, "outer_planes_before_relaxing": "CdS, CdS at 1.2 Å", "on_the_relaxed_bare_face": "each element's outermost atom lies at a depth of 0.0 Å for S and 0.8 Å for Cd", "hse06_gap_eV": 2.19, "r2scan_rvv10_gap_without_spin_orbit_coupling_eV": 1.59, "spin_orbit_coupling_included": true, "bare_ionisation_energy_eV": 6.74, "bare_electron_affinity_eV": 4.55}, "film": {"formula": "Rb2PtS2", "space_group": "Immm", "lattice_lengths_A": [3.641, 7.262, 9.792], "face": "(011)", "cells_in_the_ending": 1, "outer_planes_before_relaxing": "Rb, S at 0.6 Å, Pt at 1.8 Å", "on_the_relaxed_bare_face": "each element's outermost atom lies at a depth of 0.0 Å for Rb, 0.5 Å for S and 1.7 Å for Pt", "note": "The lattice lengths are the unstrained crystal's, and the bare levels the strained film's.", "hse06_gap_eV": 2.41, "r2scan_rvv10_gap_without_spin_orbit_coupling_eV": 1.5, "spin_orbit_coupling_included": true, "bare_ionisation_energy_eV": 3.14, "bare_electron_affinity_eV": 0.73}, "fit": "4 cells of Rb₂PtS₂(011) on 3 of CdS(10-10), with [31-1] along [1-21-3], in 84.2 Å² and 152 atoms; the film is strained by −2.1% and −3.2% in the plane and +2.6% along its normal", "values": {"valence_offset_eV": 1.81, "conduction_offset_eV": 2.02, "work_of_separation_J_per_m2": 0.44, "shortest_distance_across_A": 2.6, "interface_dipole_eV": -1.79, "alignment": "staggered (type II), with the lower conduction edge in CdS and the higher valence edge in Rb₂PtS₂"}, "standard_errors": {"valence_offset_eV": 0.2, "conduction_offset_eV": 0.2, "interface_dipole_eV": 0.2}, "definitions": {"valence_offset_eV": "The film's valence edge less the substrate's.", "conduction_offset_eV": "The film's conduction edge less the substrate's.", "work_of_separation_J_per_m2": "The energy to part the interface into two relaxed slabs, with the film still strained.", "shortest_distance_across_A": "The shortest distance between an atom of the substrate and one of the film.", "interface_dipole_eV": "How far joining raises the film's levels against the substrate's, from where a common vacuum level puts them.", "standard_errors": "Rough allowances for tied endings, a field in a slab, charge in r²SCAN's bands or a semimetal's gap on the k-mesh. They aren't statistical, and leave out the method's own error."}, "search": ["the learned potential PET-MAD, with D3's dispersion, relaxed 32 placings, and has a work of separation of 0.51 J/m² for this one", "CdS ends, before relaxing and in one cell of its face, in CdS, CdS at 1.2 Å", "Rb₂PtS₂ ends, before relaxing and in one cell of its face, in Rb, S at 0.6 Å, Pt at 1.8 Å"], "other_endings": [], "bonding": "shortest distance across 2.60 Å (S–Cd, the film's atom first); contacts within 1.17 times their covalent radii and 0.7 Å of both atoms' shortest: S–Cd 1.2 per nm² at 2.60 Å, Rb–S 5.9 per nm² at 3.25–3.70 Å, Rb–Cd 3.6 per nm² at 3.75–3.87 Å", "structure": {"cell_A": [[4.149, 6.761, 0.0], [-8.298, 6.761, 0.0], [0.0, 0.0, 57.6]], "symbols": "Cd S Cd S Cd S Cd S Cd S Cd S Cd S Cd S Cd S Cd S Cd S Cd S Cd S Cd S Cd S Cd S Cd S Cd S Cd S Cd S Cd S Cd S Cd S Cd S Cd S Cd S Cd S Cd S Cd S Cd S Cd S Cd S Cd S Cd S Cd S Cd S Rb S Pt S Rb Rb S Pt S Rb Rb S Pt S Rb Rb S Pt S Rb Rb S Pt S Rb Rb S Pt S Rb Rb S Pt S Rb Rb S Pt S Rb Rb S Pt S Rb Rb S Pt S Rb Rb S Pt S Rb Rb S Pt S Rb Rb S Pt S Rb Rb S Pt S Rb Rb S Pt S Rb Rb S Pt S Rb", "substrate_atoms": 72, "positions_from_the_learned_potential_A": [[-2.07, 6.3, 7.85], [-2.07, 10.78, 7.1], [-4.15, 10.13, 8.34], [-4.15, 7.54, 8.49], [0.0, 6.71, 10.91], [-4.15, 4.18, 10.81], [-2.07, 10.14, 12.03], [-2.07, 7.6, 12.03], [-2.07, 6.76, 14.43], [-2.07, 10.98, 14.43], [-4.15, 10.14, 15.63], [-4.15, 7.6, 15.63], [-0.0, 6.76, 18.02], [-4.15, 4.22, 18.02], [-2.07, 10.14, 19.22], [-2.07, 7.6, 19.22], [-2.07, 6.76, 21.62], [-2.07, 10.98, 21.62], [-4.18, 10.16, 22.82], [-4.15, 7.62, 22.78], [0.02, 6.62, 25.22], [-4.09, 4.24, 25.08], [-2.0, 9.81, 25.59], [-2.07, 7.49, 26.33], [-6.22, 6.3, 7.85], [2.07, 4.02, 7.1], [0.0, 3.36, 8.34], [0.0, 0.77, 8.49], [-4.15, 6.71, 10.91], [-4.15, 10.94, 10.81], [2.07, 3.38, 12.03], [-6.22, 7.6, 12.03], [-6.22, 6.76, 14.43], [2.07, 4.22, 14.43], [0.0, 3.38, 15.63], [0.0, 0.84, 15.63], [-4.15, 6.76, 18.02], [-4.15, 10.98, 18.02], [2.07, 3.38, 19.22], [-6.22, 7.6, 19.22], [-6.22, 6.76, 21.62], [2.07, 4.22, 21.62], [0.03, 3.42, 22.83], [-0.01, 0.86, 22.75], [-4.22, 6.84, 25.18], [-4.25, 10.84, 25.36], [-6.24, 9.76, 26.73], [-6.3, 7.29, 26.43], [2.08, 6.3, 7.85], [-2.07, 4.02, 7.1], [0.0, 10.13, 8.34], [0.0, 7.54, 8.49], [-4.15, 13.47, 10.91], [0.0, 4.18, 10.81], [-2.07, 3.38, 12.03], [2.07, 7.6, 12.03], [2.07, 6.76, 14.43], [-2.07, 4.22, 14.43], [-4.15, 3.38, 15.63], [0.0, 7.6, 15.63], [-0.0, 0.0, 18.02], [-0.0, 4.22, 18.02], [-2.07, 3.38, 19.22], [2.07, 7.6, 19.22], [2.07, 6.76, 21.62], [-2.07, 4.22, 21.62], [0.0, 10.07, 22.65], [0.0, 7.54, 22.84], [-4.13, 13.44, 25.05], [0.09, 4.06, 25.37], [-2.1, 2.88, 25.58], [2.12, 7.37, 26.36], [2.02, 6.49, 50.5], [-0.1, 2.19, 49.96], [-7.03, 7.52, 48.7], [0.6, 6.1, 47.45], [-1.48, 1.8, 46.84], [-6.39, 7.72, 44.59], [2.94, 6.8, 44.01], [-0.87, 1.99, 42.74], [-7.79, 7.32, 41.47], [1.53, 6.4, 40.9], [-0.26, 2.16, 38.61], [0.76, 8.0, 38.02], [2.14, 6.57, 36.76], [-1.67, 1.76, 35.49], [-6.87, 7.6, 34.91], [2.75, 6.75, 32.64], [0.67, 2.43, 32.04], [-0.05, 7.79, 30.86], [1.3, 6.36, 29.59], [-0.86, 2.0, 29.07], [-3.17, 3.11, 50.5], [-1.14, 5.57, 49.96], [0.23, 4.14, 48.7], [-0.43, 9.48, 47.45], [-2.52, 5.18, 46.84], [0.88, 4.34, 44.59], [-2.25, 3.42, 44.01], [-1.91, 5.37, 42.74], [-0.53, 3.94, 41.47], [-3.66, 3.02, 40.9], [-1.3, 5.54, 38.61], [-4.43, 4.62, 38.02], [-3.04, 3.19, 36.76], [-2.71, 5.14, 35.49], [0.39, 4.22, 34.91], [-2.42, 3.37, 32.64], [-0.38, 5.81, 32.09], [-5.22, 4.42, 30.87], [0.27, 9.74, 29.6], [-1.78, 5.41, 28.78], [-4.2, 6.49, 50.5], [-2.18, 8.95, 49.96], [-0.81, 7.52, 48.7], [-5.62, 6.1, 47.45], [-3.56, 8.56, 46.84], [-0.16, 7.72, 44.59], [-3.29, 6.8, 44.01], [-2.94, 8.75, 42.74], [-1.57, 7.32, 41.47], [-4.7, 6.4, 40.9], [-2.34, 8.92, 38.61], [-5.46, 8.0, 38.02], [-4.08, 6.57, 36.76], [-3.74, 8.52, 35.49], [-0.65, 7.6, 34.91], [-3.46, 6.75, 32.65], [-1.43, 9.22, 32.14], [-6.25, 7.8, 30.72], [-4.81, 6.33, 29.61], [-2.9, 8.83, 29.15], [-5.24, 9.87, 50.5], [-3.22, 12.33, 49.96], [-1.85, 10.9, 48.7], [1.64, 2.72, 47.45], [-4.6, 11.95, 46.84], [-1.2, 11.1, 44.59], [-4.33, 10.18, 44.01], [-3.98, 12.13, 42.74], [-2.61, 10.7, 41.47], [-5.74, 9.78, 40.9], [-3.37, 12.3, 38.61], [1.8, 4.62, 38.02], [-5.12, 9.95, 36.76], [-4.78, 11.9, 35.49], [-1.69, 10.98, 34.91], [-4.53, 10.16, 32.61], [-6.62, 5.9, 32.03], [0.97, 4.41, 30.79], [-5.99, 9.8, 29.4], [-3.79, 12.29, 28.66]], "relaxed_positions_A": [[-2.07, 6.3, 7.85], [-2.07, 10.78, 7.1], [-4.15, 10.13, 8.34], [-4.15, 7.54, 8.49], [0.0, 6.71, 10.91], [-4.15, 4.18, 10.81], [-2.07, 10.14, 12.03], [-2.07, 7.6, 12.03], [-2.07, 6.76, 14.43], [-2.07, 10.98, 14.43], [-4.15, 10.14, 15.63], [-4.15, 7.6, 15.63], [0.0, 6.76, 18.02], [-4.15, 4.22, 18.02], [-2.07, 10.14, 19.22], [-2.07, 7.6, 19.22], [-2.07, 6.76, 21.62], [-2.07, 10.98, 21.62], [-4.18, 10.15, 22.86], [-4.15, 7.62, 22.77], [0.02, 6.63, 25.26], [-4.1, 4.28, 25.06], [-2.0, 9.87, 25.7], [-2.07, 7.51, 26.33], [-6.22, 6.3, 7.85], [2.07, 4.02, 7.1], [0.0, 3.36, 8.34], [0.0, 0.77, 8.49], [-4.15, 6.71, 10.91], [-4.15, 10.94, 10.81], [2.07, 3.38, 12.03], [-6.22, 7.6, 12.03], [-6.22, 6.76, 14.43], [2.07, 4.22, 14.43], [0.0, 3.38, 15.63], [0.0, 0.84, 15.63], [-4.15, 6.76, 18.02], [-4.15, 10.98, 18.02], [2.07, 3.38, 19.22], [-6.22, 7.6, 19.22], [-6.22, 6.76, 21.62], [2.07, 4.22, 21.62], [0.04, 3.43, 22.88], [-0.0, 0.88, 22.72], [-4.22, 6.88, 25.21], [-4.26, 10.84, 25.36], [-6.25, 9.78, 26.83], [-6.32, 7.31, 26.41], [2.08, 6.3, 7.85], [-2.07, 4.02, 7.1], [0.0, 10.13, 8.34], [0.0, 7.54, 8.49], [-4.15, 13.47, 10.91], [0.0, 4.18, 10.81], [-2.07, 3.38, 12.03], [2.07, 7.6, 12.03], [2.07, 6.76, 14.43], [-2.07, 4.22, 14.43], [-4.15, 3.38, 15.63], [0.0, 7.6, 15.63], [0.0, 0.0, 18.02], [0.0, 4.22, 18.02], [-2.07, 3.38, 19.22], [2.07, 7.6, 19.22], [2.07, 6.76, 21.62], [-2.07, 4.22, 21.62], [0.0, 10.07, 22.69], [-0.0, 7.54, 22.83], [-4.14, 13.44, 25.04], [0.09, 4.08, 25.38], [-2.12, 2.93, 25.64], [2.13, 7.4, 26.34], [2.01, 6.49, 50.49], [-0.11, 2.19, 49.96], [-7.04, 7.52, 48.69], [0.6, 6.1, 47.45], [-1.49, 1.8, 46.83], [-6.39, 7.72, 44.59], [2.93, 6.8, 44.0], [-0.88, 1.99, 42.74], [-7.8, 7.32, 41.47], [1.52, 6.4, 40.89], [-0.27, 2.16, 38.6], [0.75, 8.0, 38.02], [2.13, 6.57, 36.75], [-1.68, 1.76, 35.48], [-6.88, 7.6, 34.91], [2.73, 6.75, 32.64], [0.66, 2.43, 32.02], [-0.04, 7.79, 30.8], [1.31, 6.34, 29.53], [-0.86, 2.01, 29.1], [-3.18, 3.11, 50.49], [-1.15, 5.57, 49.96], [0.22, 4.14, 48.69], [-0.44, 9.48, 47.45], [-2.53, 5.18, 46.83], [0.87, 4.34, 44.59], [-2.26, 3.42, 44.0], [-1.92, 5.37, 42.74], [-0.54, 3.94, 41.47], [-3.67, 3.02, 40.89], [-1.31, 5.54, 38.6], [-4.43, 4.62, 38.02], [-3.05, 3.19, 36.75], [-2.72, 5.14, 35.48], [0.38, 4.22, 34.91], [-2.45, 3.37, 32.63], [-0.37, 5.82, 32.06], [-5.21, 4.42, 30.82], [0.26, 9.74, 29.51], [-1.78, 5.43, 28.85], [-4.21, 6.49, 50.49], [-2.19, 8.95, 49.96], [-0.82, 7.52, 48.69], [-5.63, 6.1, 47.45], [-3.57, 8.57, 46.83], [-0.17, 7.72, 44.59], [-3.3, 6.8, 44.0], [-2.95, 8.75, 42.74], [-1.58, 7.32, 41.47], [-4.71, 6.4, 40.89], [-2.34, 8.92, 38.6], [-5.47, 8.0, 38.02], [-4.09, 6.57, 36.75], [-3.75, 8.52, 35.48], [-0.66, 7.6, 34.91], [-3.47, 6.74, 32.65], [-1.42, 9.22, 32.1], [-6.24, 7.8, 30.69], [-4.82, 6.33, 29.54], [-2.88, 8.81, 29.19], [-5.25, 9.87, 50.49], [-3.22, 12.33, 49.96], [-1.85, 10.9, 48.69], [1.63, 2.72, 47.45], [-4.61, 11.95, 46.83], [-1.21, 11.1, 44.59], [-4.33, 10.18, 44.0], [-3.99, 12.13, 42.74], [-2.62, 10.7, 41.47], [-5.74, 9.78, 40.89], [-3.38, 12.3, 38.6], [1.79, 4.62, 38.02], [-5.13, 9.95, 36.75], [-4.79, 11.9, 35.48], [-1.69, 10.98, 34.91], [-4.53, 10.16, 32.61], [-6.59, 5.91, 32.02], [0.97, 4.41, 30.76], [-5.95, 9.81, 29.41], [-3.77, 12.3, 28.73]], "largest_force_eV_per_A": 0.014}, "notes_on_the_results": {"warnings": ["In r²SCAN's narrower gaps the two crystals' bands overlap, so charge that passes between them may make the offsets too small."]}, "run_times": ["structure search with the learned potential PET-MAD and D3 (152 atoms): 194 s on 16 vCPUs (AMD EPYC).", "r²SCAN+rVV10 potentials and edges of a bulk crystal in our DFT code, 2 runs (4 to 5 atoms): 5 to 21 s each on 16 vCPUs (Intel Xeon).", "HSE06 band edges of a bulk crystal in our DFT code, 2 runs (4 to 5 atoms): 13 to 23 s each on 16 vCPUs (AMD EPYC, Intel Xeon).", "r²SCAN+rVV10 relaxation of a slab in our DFT code, 3 runs (72 to 152 atoms): 34 to 469 s each on 16 vCPUs (AMD EPYC, Intel Xeon).", "r²SCAN+rVV10 single point of a slab in our DFT code, 3 runs (72 to 152 atoms): 25 to 185 s each on 16 vCPUs (AMD EPYC)."]}